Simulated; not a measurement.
{"material": "F-43m ZnS(110) on R-3m RbLuS₂(0001)", "family": "junctions of semiconductors and insulators", "design": {"substrate": "RbLuS2", "film": "ZnS", "fit": 1}, "method": "One abrupt interface between two stoichiometric slabs in vacuum, at 0 K, with the film strained to the substrate. Indices are on the axes of each space group's standard setting. Each crystal was relaxed beforehand in r²SCAN+rVV10 in VASP. The learned potential PET-MAD ranked its faces and endings, and with D3 chose the arrangement, and but for magnetic metals and some other magnets set the film's thinning and inner displacements and each slab's far face, which DFT holds as they are. r²SCAN+rVV10 in our DFT code (PAW, 480 eV, dipole correction) relaxed up to 6 Å on each side of the interface, and the same atoms of each slab alone, for up to three pairs of endings. The values are those of the pair with the highest work of separation less the cost of its two cuts, which is the potential's less what the bare slabs gain in DFT. Band edges are those of the unstrained bulk crystals in HSE06, plus any spin–orbit shift from r²SCAN in VASP, lined up by the atoms' potentials in each slab's middle, and followed to the interface along any field there.", "check_against_measurements": {"summary": "The valence offsets were compared with published measurements on 103 pairs, whatever face was measured, and the conduction offsets on 40, many of them derived from measured gaps. They were 0.91 and 0.93 eV off (root mean square). Half of the valence offsets were within 0.38 eV, but 19 missed by over 1 eV, and the worst by 3.9 eV. Sorted afterwards, those with a face that is said to be made neutral by a partly filled plane, or with a warning of a field, did no better than predicting no change, and those with a gap of over 6 eV were about 1.2 eV off. The work and the dipole are unchecked. About a fifth of the library was added after this comparison: most of its magnets, ordered alloys and semimetals, every crystal of over 24 atoms, and those with Pr, Nd or a noble gas.", "properties": {"valence offset": {"bar": "missed, with a mean error in a change of 0.92 eV, against a bar of 0.35 and 1.76 for predicting no change", "least_change_taken_as_resolved": "0.95 eV"}, "conduction offset": {"bar": "missed, with a mean error in a change of 0.70 eV, against a bar of 0.35 and 1.42 for predicting no change", "least_change_taken_as_resolved": "0.95 eV"}}}, "known_limit": "Where our DFT code holds a lanthanide's 4f shell in the core, it uses pslibrary's PAW files with an added f projector. That projector was set by agreement with VASP, so a repeat in VASP isn't wholly independent. Our DFT code often warns that a k-mesh, which is shifted off Γ, lacks the crystal's symmetry. For 107 bulk crystals with that warning, the HSE06 gaps were within 0.1 eV of VASP's. Its effect on the slabs is untested.", "warnings": ["The 4f electrons of Lu are held in the core, as for a trivalent atom, by pslibrary's PAW files with an added f projector that was set by agreement with VASP.", "Nothing tests how far the two crystals would react in time, or whether this interface could be grown. Other faces, endings or oxygen contents can give very different values."], "caution": "Some of these results are doubtful; see the notes after them.", "substrate": {"formula": "RbLuS2", "space_group": "R-3m", "lattice_lengths_A": [3.949, 3.949, 22.801], "face": "(0001)", "cells_in_the_ending": 2, "outer_planes_before_relaxing": "Rb, S₂ at 2.4 Å", "on_the_relaxed_bare_face": "each element's outermost atom lies at a depth of 0.0 Å for Rb, 2.0 Å for S and 3.5 Å for Lu", "hse06_gap_eV": 3.23, "r2scan_rvv10_gap_without_spin_orbit_coupling_eV": 2.69, "spin_orbit_coupling_included": true, "bare_ionisation_energy_eV": 1.85, "bare_electron_affinity_eV": -1.38}, "film": {"formula": "ZnS", "space_group": "F-43m", "lattice_lengths_A": [5.37, 5.37, 5.37], "face": "(110)", "cells_in_the_ending": 1, "outer_planes_before_relaxing": "ZnS, ZnS at 1.9 Å", "on_the_relaxed_bare_face": "each element's outermost atom lies at a depth of 0.0 Å for S and 0.5 Å for Zn", "note": "The lattice lengths are the unstrained crystal's, and the bare levels the strained film's.", "hse06_gap_eV": 3.4, "r2scan_rvv10_gap_without_spin_orbit_coupling_eV": 2.7, "spin_orbit_coupling_included": true, "bare_ionisation_energy_eV": 6.74, "bare_electron_affinity_eV": 3.33}, "fit": "4 cells of ZnS(110) on 6 of RbLuS₂(0001), with [1-10] along [11-20], in 81.0 Å² and 152 atoms; the film is strained by +4.0% and −4.5% in the plane and +1.0% along its normal", "values": {"valence_offset_eV": -3.22, "conduction_offset_eV": -3.05, "work_of_separation_J_per_m2": 0.18, "shortest_distance_across_A": 3.58, "interface_dipole_eV": 1.66, "alignment": "staggered (type II), with the lower conduction edge in ZnS and the higher valence edge in RbLuS₂"}, "standard_errors": {"valence_offset_eV": 0.2, "conduction_offset_eV": 0.2, "interface_dipole_eV": 0.2}, "definitions": {"valence_offset_eV": "The film's valence edge less the substrate's.", "conduction_offset_eV": "The film's conduction edge less the substrate's.", "work_of_separation_J_per_m2": "The energy to part the interface into two relaxed slabs, with the film still strained.", "shortest_distance_across_A": "The shortest distance between an atom of the substrate and one of the film.", "interface_dipole_eV": "How far joining raises the film's levels against the substrate's, from where a common vacuum level puts them.", "standard_errors": "Rough allowances for tied endings, a field in a slab, charge in r²SCAN's bands or a semimetal's gap on the k-mesh. They aren't statistical, and leave out the method's own error."}, "search": ["the learned potential PET-MAD, with D3's dispersion, relaxed 32 placings, and has a work of separation of 0.42 J/m² for this one", "RbLuS₂(0001) is made neutral by a partly filled outer plane, and ends, before relaxing and in 2 cells of its face, in Rb, S₂ at 2.4 Å", "ZnS ends, before relaxing and in one cell of its face, in ZnS, ZnS at 1.9 Å"], "other_endings": [], "bonding": "shortest distance across 3.58 Å (S–Rb, the film's atom first); contacts within 1.17 times their covalent radii and 0.7 Å of both atoms' shortest: S–Rb 4.9 per nm² at 3.58–3.66 Å, Zn–Rb 2.5 per nm² at 3.59–3.69 Å", "structure": {"cell_A": [[-1.974, 3.42, 0.0], [-17.769, -10.259, 0.0], [0.0, 0.0, 56.0]], "symbols": "Rb S S Lu Lu S S Rb Rb S S Lu Lu S S Rb Rb S S Lu Lu S S Rb Rb S S Lu Lu S S Rb Rb S S Lu Lu S S Rb Rb S S Lu Lu S S Rb Rb S S Lu Lu S S Rb Rb S S Lu Lu S S Rb Rb S S Lu Lu S S Rb Zn S Zn S Zn S Zn S Zn S Zn S Zn S Zn S Zn S Zn S Zn S Zn S Zn S Zn S Zn S Zn S Zn S Zn S Zn S Zn S Zn S Zn S Zn S Zn S Zn S Zn S Zn S Zn S Zn S Zn S Zn S Zn S Zn S Zn S Zn S Zn S Zn S Zn S Zn S Zn S", "substrate_atoms": 72, "positions_from_the_learned_potential_A": [[-3.97, -0.01, 6.69], [-5.93, -1.14, 8.77], [-1.98, -1.14, 8.76], [-1.97, 1.14, 10.2], [-3.97, -2.29, 10.22], [-3.95, 0.0, 11.67], [-0.01, -0.0, 11.67], [-3.95, 2.28, 13.99], [-5.92, -1.14, 13.99], [-5.92, 1.14, 16.35], [-1.97, 1.14, 16.35], [-7.9, -0.0, 17.79], [-3.95, -0.0, 17.79], [-3.95, 2.28, 19.23], [-5.92, -1.14, 19.23], [-1.97, 1.14, 21.59], [-5.92, 1.14, 21.59], [-3.96, -0.0, 23.84], [-5.92, -3.41, 23.85], [-5.94, -1.15, 25.36], [-1.97, -1.13, 25.32], [-1.97, 1.14, 26.73], [-3.94, -2.27, 26.76], [-3.92, 0.03, 28.91], [-9.89, -3.43, 6.69], [-11.86, -4.56, 8.77], [-7.9, -4.56, 8.76], [-7.89, -2.28, 10.2], [-9.9, -5.71, 10.22], [-9.87, -3.42, 11.67], [-5.93, -3.42, 11.67], [-9.87, -1.14, 13.99], [-11.85, -4.56, 13.99], [-11.85, -2.28, 16.35], [-7.9, -2.28, 16.35], [-13.82, -3.42, 17.79], [-9.87, -3.42, 17.79], [-9.87, -1.14, 19.23], [-11.85, -4.56, 19.23], [-7.9, -2.28, 21.59], [-11.85, -2.28, 21.59], [-9.88, -3.43, 23.86], [-13.8, -3.41, 23.87], [-11.86, -4.57, 25.39], [-9.86, -1.13, 25.35], [-7.89, -2.27, 26.75], [-11.83, -2.27, 26.8], [-9.79, -3.39, 28.96], [-15.82, -6.85, 6.69], [-17.78, -7.98, 8.77], [-13.82, -7.98, 8.76], [-13.81, -5.69, 10.2], [-15.82, -9.13, 10.22], [-15.79, -6.84, 11.67], [-11.86, -6.84, 11.67], [-15.79, -4.56, 13.99], [-17.77, -7.98, 13.99], [-17.77, -5.7, 16.35], [-13.82, -5.7, 16.35], [-1.97, 3.42, 17.79], [-15.79, -6.84, 17.79], [-15.79, -4.56, 19.23], [-17.77, -7.98, 19.23], [-13.82, -5.7, 21.59], [-17.77, -5.7, 21.59], [-15.8, -6.84, 23.83], [-17.77, -10.26, 23.83], [-17.79, -7.99, 25.33], [-15.78, -4.55, 25.32], [-13.83, -5.71, 26.75], [-15.81, -9.12, 26.72], [-15.86, -6.87, 28.86], [-16.63, -9.59, 48.78], [-18.47, -8.37, 49.31], [-15.06, -6.4, 47.34], [-15.17, -8.75, 47.24], [-16.31, -9.4, 45.32], [-18.39, -8.33, 45.36], [-1.74, 1.29, 43.42], [-15.17, -8.74, 43.42], [-16.3, -9.4, 41.5], [-18.38, -8.32, 41.5], [-15.07, -6.41, 39.59], [-15.17, -8.74, 39.59], [-16.3, -9.4, 37.67], [-18.38, -8.32, 37.67], [-15.08, -6.41, 35.81], [-15.19, -8.75, 35.7], [-16.31, -9.4, 33.77], [-18.39, -8.33, 33.82], [-15.38, -6.59, 32.45], [-15.22, -8.78, 31.78], [-3.3, -1.89, 48.78], [-5.14, -0.67, 49.31], [-1.73, 1.29, 47.34], [-1.84, -1.05, 47.24], [-2.98, -1.71, 45.32], [-5.07, -0.63, 45.36], [-6.18, -1.28, 43.42], [-1.84, -1.05, 43.42], [-2.98, -1.7, 41.5], [-5.05, -0.62, 41.5], [-1.74, 1.29, 39.59], [-1.84, -1.05, 39.59], [-2.98, -1.7, 37.67], [-5.05, -0.62, 37.67], [-1.76, 1.28, 35.8], [-1.87, -1.07, 35.69], [-3.04, -1.74, 33.78], [-5.12, -0.66, 33.8], [-2.11, 1.07, 32.35], [-1.98, -1.13, 31.75], [-7.74, -4.46, 48.78], [-9.58, -3.24, 49.31], [-6.18, -1.27, 47.34], [-6.29, -3.62, 47.24], [-7.43, -4.27, 45.32], [-9.51, -3.2, 45.36], [-10.63, -3.84, 43.42], [-6.29, -3.61, 43.42], [-7.42, -4.27, 41.5], [-9.49, -3.19, 41.5], [-6.18, -1.28, 39.59], [-6.29, -3.61, 39.59], [-7.42, -4.27, 37.67], [-9.49, -3.19, 37.67], [-6.21, -1.29, 35.8], [-6.31, -3.63, 35.7], [-7.44, -4.28, 33.78], [-9.51, -3.2, 33.85], [-6.62, -1.52, 32.32], [-6.47, -3.71, 31.71], [-12.19, -7.02, 48.78], [-14.02, -5.8, 49.31], [-10.62, -3.84, 47.34], [-10.73, -6.18, 47.24], [-11.87, -6.84, 45.32], [-13.95, -5.76, 45.36], [-15.07, -6.41, 43.42], [-10.73, -6.18, 43.42], [-11.86, -6.83, 41.5], [-13.94, -5.75, 41.5], [-10.63, -3.84, 39.59], [-10.73, -6.18, 39.59], [-11.86, -6.83, 37.67], [-13.94, -5.75, 37.67], [-10.64, -3.84, 35.8], [-10.74, -6.18, 35.72], [-11.82, -6.81, 33.76], [-13.9, -5.73, 33.88], [-11.01, -4.06, 32.4], [-10.83, -6.23, 31.72]], "relaxed_positions_A": [[-3.97, -0.01, 6.69], [-5.93, -1.14, 8.77], [-1.98, -1.14, 8.76], [-1.97, 1.14, 10.2], [-3.97, -2.29, 10.22], [-3.95, 0.0, 11.67], [-0.01, -0.0, 11.67], [-3.95, 2.28, 13.99], [-5.92, -1.14, 13.99], [-5.92, 1.14, 16.35], [-1.97, 1.14, 16.35], [-7.9, 0.0, 17.79], [-3.95, 0.0, 17.79], [-3.95, 2.28, 19.23], [-5.92, -1.14, 19.23], [-1.97, 1.14, 21.59], [-5.92, 1.14, 21.59], [-3.96, -0.0, 23.95], [-5.91, -3.41, 23.94], [-5.94, -1.15, 25.4], [-1.96, -1.13, 25.38], [-1.97, 1.14, 26.81], [-3.95, -2.28, 26.82], [-3.94, 0.01, 28.91], [-9.89, -3.43, 6.69], [-11.86, -4.56, 8.77], [-7.9, -4.56, 8.76], [-7.89, -2.28, 10.2], [-9.9, -5.71, 10.22], [-9.87, -3.42, 11.67], [-5.93, -3.42, 11.67], [-9.87, -1.14, 13.99], [-11.85, -4.56, 13.99], [-11.85, -2.28, 16.35], [-7.9, -2.28, 16.35], [-13.82, -3.42, 17.79], [-9.87, -3.42, 17.79], [-9.87, -1.14, 19.23], [-11.85, -4.56, 19.23], [-7.9, -2.28, 21.59], [-11.85, -2.28, 21.59], [-9.88, -3.42, 23.95], [-13.8, -3.41, 23.95], [-11.86, -4.57, 25.43], [-9.85, -1.13, 25.39], [-7.89, -2.27, 26.82], [-11.84, -2.27, 26.85], [-9.81, -3.38, 28.93], [-15.82, -6.85, 6.69], [-17.78, -7.98, 8.77], [-13.82, -7.98, 8.76], [-13.81, -5.69, 10.2], [-15.82, -9.13, 10.22], [-15.79, -6.84, 11.67], [-11.86, -6.84, 11.67], [-15.79, -4.56, 13.99], [-17.77, -7.98, 13.99], [-17.77, -5.7, 16.35], [-13.82, -5.7, 16.35], [-1.97, 3.42, 17.79], [-15.79, -6.84, 17.79], [-15.79, -4.56, 19.23], [-17.77, -7.98, 19.23], [-13.82, -5.7, 21.59], [-17.77, -5.7, 21.59], [-15.8, -6.84, 23.93], [-17.77, -10.26, 23.92], [-17.79, -7.99, 25.37], [-15.77, -4.55, 25.37], [-13.83, -5.7, 26.81], [-15.81, -9.13, 26.77], [-15.85, -6.87, 28.84], [-16.64, -9.59, 48.79], [-18.48, -8.38, 49.32], [-15.07, -6.41, 47.35], [-15.18, -8.75, 47.25], [-16.32, -9.41, 45.33], [-18.41, -8.33, 45.37], [-1.76, 1.28, 43.43], [-15.18, -8.75, 43.43], [-16.32, -9.41, 41.51], [-18.39, -8.32, 41.51], [-15.08, -6.41, 39.59], [-15.18, -8.75, 39.59], [-16.32, -9.41, 37.68], [-18.39, -8.32, 37.68], [-15.1, -6.42, 35.79], [-15.2, -8.76, 35.73], [-16.32, -9.41, 33.77], [-18.4, -8.33, 33.84], [-15.37, -6.58, 32.39], [-15.24, -8.78, 31.81], [-3.32, -1.9, 48.79], [-5.15, -0.68, 49.32], [-1.75, 1.28, 47.35], [-1.86, -1.06, 47.25], [-3.0, -1.72, 45.33], [-5.08, -0.64, 45.37], [-6.2, -1.28, 43.43], [-1.86, -1.06, 43.43], [-2.99, -1.71, 41.51], [-5.07, -0.63, 41.51], [-1.76, 1.28, 39.59], [-1.86, -1.06, 39.59], [-2.99, -1.71, 37.68], [-5.07, -0.63, 37.68], [-1.78, 1.27, 35.78], [-1.89, -1.08, 35.71], [-3.02, -1.73, 33.74], [-5.11, -0.65, 33.8], [-2.06, 1.11, 32.27], [-1.95, -1.11, 31.76], [-7.76, -4.47, 48.79], [-9.59, -3.25, 49.32], [-6.19, -1.28, 47.35], [-6.3, -3.62, 47.25], [-7.44, -4.28, 45.33], [-9.52, -3.2, 45.37], [-10.64, -3.85, 43.43], [-6.3, -3.62, 43.43], [-7.43, -4.28, 41.51], [-9.51, -3.2, 41.51], [-6.2, -1.28, 39.59], [-6.3, -3.62, 39.59], [-7.43, -4.28, 37.68], [-9.51, -3.2, 37.68], [-6.21, -1.29, 35.77], [-6.32, -3.63, 35.73], [-7.43, -4.27, 33.76], [-9.51, -3.2, 33.86], [-6.58, -1.5, 32.25], [-6.46, -3.71, 31.73], [-12.2, -7.03, 48.79], [-14.04, -5.81, 49.32], [-10.63, -3.85, 47.35], [-10.74, -6.19, 47.25], [-11.88, -6.85, 45.33], [-13.97, -5.77, 45.37], [-15.08, -6.41, 43.43], [-10.74, -6.19, 43.43], [-11.87, -6.84, 41.51], [-13.95, -5.76, 41.51], [-10.64, -3.85, 39.59], [-10.74, -6.19, 39.59], [-11.87, -6.84, 37.68], [-13.95, -5.76, 37.68], [-10.65, -3.85, 35.79], [-10.75, -6.19, 35.74], [-11.84, -6.82, 33.76], [-13.92, -5.74, 33.89], [-10.99, -4.05, 32.36], [-10.83, -6.24, 31.75]], "largest_force_eV_per_A": 0.022}, "notes_on_the_results": {"warnings": ["Alone, the slab of RbLuS₂ has states deep in its gap, as a face that isn't fully reconstructed does. Its bare levels, the dipole and the work may therefore be far from a real surface's, and so may the line-up where the crystals hardly bond.", "In r²SCAN's narrower gaps the two crystals' bands overlap, so charge that passes between them may make the offsets too small."]}, "run_times": ["structure search with the learned potential PET-MAD and D3 (152 atoms): 239 s on 16 vCPUs (AMD EPYC).", "r²SCAN+rVV10 potentials and edges of a bulk crystal in our DFT code (4 atoms): 9 s on 16 vCPUs (AMD EPYC).", "HSE06 band edges of a bulk crystal in our DFT code (4 atoms): 22 s on 16 vCPUs (AMD EPYC).", "r²SCAN+rVV10 potentials and edges of a bulk crystal in our DFT code (2 atoms): 4 s on 16 vCPUs (AMD EPYC).", "HSE06 band edges of a bulk crystal in our DFT code (2 atoms): 9 s on 16 vCPUs (Intel Xeon).", "r²SCAN+rVV10 relaxation of a slab in our DFT code, 2 runs (72 to 152 atoms): 288 to 2,854 s each on 16 vCPUs (Intel Xeon).", "r²SCAN+rVV10 single point of a slab in our DFT code, 2 runs (72 to 152 atoms): 265 to 3,714 s each on 16 vCPUs (Intel Xeon).", "r²SCAN+rVV10 relaxation of a slab in our DFT code (80 atoms): 85 s on 16 vCPUs (Intel Xeon).", "r²SCAN+rVV10 single point of a slab in our DFT code (80 atoms): 88 s on 16 vCPUs (Intel Xeon)."]}